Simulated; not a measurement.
{"formula": "Mg2(SeO3)F2", "space_group": "Pnma", "property": "orbital make-up of the electronic states", "method": {"name": "r²SCAN, with Löwdin's projections of the states", "program": "our DFT code", "known_error": "In our tests on 61 crystals, our DFT code and VASP agreed within 0.05 eV on a centre and 1 point on a share nine times in ten, but another choice of orbitals often changes a share by 10 to 60% of itself, and typically moves a centre by 0.1 eV, or by 0.3 for an early metal's d and 0.7 for a metal's p."}, "notes": ["Our DFT code projects the states on free atoms' orbitals, made orthogonal by Löwdin's method, and our own script averages over energy, so counts and shares are approximate.", "A shell's centre is the mean energy of the middle 80% of its filled states, over all its element's atoms, and its marks are the means around their 10% and 90% points. Its count includes its share of the bonds, so a formally empty shell has one too.", "What a shell has below the lowest energy that is counted, as in the 2s bands of N, O and F, is left out, so its count can be short.", "Energies are from the valence-band top, and states are counted down to −12 eV. A shell may have gaps between its marks, so its centre is a mean and needn't be a level. Weight in a distant band can pull a mark far out, and the centre too.", "The shares of the highest filled and the lowest empty state are means over any states that are degenerate with them. Those within 0.3 eV can differ, since a flatter band nearby can outweigh that state.", "The rest of the states lies in shells that aren't named, such as most elements' outer s, or in no orbital, as between the atoms. Most metals' empty p shells aren't projected on, so their neighbours' counts and shares take in part of that weight.", "These states are calculated without spin–orbit coupling, which would split Se 4p.", "The remaining notes are on the crystal's structure and ground state.", "The gap in r²SCAN is typically 20 to 30% too narrow, by our tests."], "values": {"filled_shells": {"Se 4p": {"electrons_per_atom": 2.1, "centre_eV": -4.41, "lower_mark_eV": -5.8, "upper_mark_eV": -0.7}, "O 2p": {"electrons_per_atom": 5.1, "centre_eV": -2.32, "lower_mark_eV": -5.8, "upper_mark_eV": -0.5}, "F 2p": {"electrons_per_atom": 5.8, "centre_eV": -3.49, "lower_mark_eV": -4.8, "upper_mark_eV": -2.3}}, "shares_within_0.3_eV_of_the_valence_band_top_percent": {"O 2p": 69, "Se 4p": 14, "F 2p": 3, "the rest": 14}, "shares_within_0.3_eV_of_the_conduction_band_bottom_percent": {"Se 4p": 52, "O 2p": 23, "F 2p": 1, "the rest": 24}, "shares_of_the_highest_filled_state_percent": {"O 2p": 70, "Se 4p": 14, "F 2p": 2, "the rest": 15}, "shares_of_the_lowest_empty_state_percent": {"Se 4p": 50, "O 2p": 22, "F 2p": 1, "the rest": 27}}, "structure": {"cell": {"a": 7.156, "b": 10.107, "c": 5.193}, "sites": [["Mg", "8d", 0.0938, 0.0629, 0.2469], ["Se", "4c", 0.3193, 0.25, 0.8477], ["O", "4c", 0.163, 0.25, 0.1027], ["O", "8d", 0.0407, 0.621, 0.4273], ["F", "8d", 0.159, 0.5417, 0.9251]], "relaxed_in": "r²SCAN", "starting_structure": "a guess, made by putting other elements into another crystal's structure, and relaxing or resizing it with learned potentials"}, "ground_state": {"method": "r²SCAN", "program": "our DFT code", "energy_above_hull_meV_per_atom": 0, "magnetic_order": "none"}, "run_times": {"this_property": ["Our DFT code, r²SCAN single point with density of states (32 atoms, 60 k-points, 528-point k-mesh for the density of states): 45 s on 16 vCPUs (AMD EPYC)."]}}